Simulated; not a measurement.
{"formula": "Sc2Rh2In", "space_group": "Immm", "property": "orbital make-up of the electronic states", "method": {"name": "r²SCAN, with Löwdin's projections of the states", "program": "our DFT code", "known_error": "In our tests on 61 crystals, our DFT code and VASP agreed within 0.05 eV on a centre and 1 point on a share nine times in ten, but another choice of orbitals often changes a share by 10 to 60% of itself, and typically moves a centre by 0.1 eV, or by 0.3 for an early metal's d and 0.7 for a metal's p."}, "notes": ["Our DFT code projects the states on free atoms' orbitals, made orthogonal by Löwdin's method, and our own script averages over energy, so counts and shares are approximate.", "A shell's centre is the mean energy of the middle 80% of its filled states, over all its element's atoms, and its marks are the means around their 10% and 90% points. Its count includes its share of the bonds, so a formally empty shell has one too.", "Energies are from the Fermi level, and states are counted down to −12 eV, or −17 for Sc 3d, In 5s and In 5p. A shell may have gaps between its marks, so its centre is a mean and needn't be a level. Weight in a distant band can pull a mark far out, and the centre too.", "Densities of states are of both spins, and are converged to about 5%, except beside narrow peaks and in dips. Those at the Fermi level are averaged over about 0.1 eV, so beside a steep edge they take in its tail.", "The rest of the states lies in shells that aren't named, such as most elements' outer s, or in no orbital, as between the atoms. Most metals' empty p shells aren't projected on, so their neighbours' counts and shares take in part of that weight.", "The d shell of Sc is wide enough to take in part of the neighbours' states, so its weight in the filled states and at the Fermi level can be too high.", "These states are calculated without spin–orbit coupling, which would split In 5p."], "values": {"filled_shells": {"Sc 3d": {"electrons_per_atom": 1.7, "centre_eV": -2.19, "lower_mark_eV": -4.4, "upper_mark_eV": -0.3}, "Rh 4d": {"electrons_per_atom": 8.4, "centre_eV": -2.55, "lower_mark_eV": -3.8, "upper_mark_eV": -1.2}, "In 5s": {"electrons_per_atom": 1.2, "centre_eV": -6.36, "lower_mark_eV": -7.5, "upper_mark_eV": -2.0}, "In 5p": {"electrons_per_atom": 2.4, "centre_eV": -2.96, "lower_mark_eV": -4.6, "upper_mark_eV": -0.5}}, "states_at_the_fermi_level_per_eV_per_atom": 0.64, "mean_states_per_eV_per_atom_in_ranges_from_the_fermi_level": {"−1.5 to 0 eV": 0.61, "−0.3 to 0 eV": 0.56, "0 to 0.3 eV": 0.61, "0 to 1.5 eV": 0.72}, "shares_at_the_fermi_level_percent": {"Sc 3d": 42, "Rh 4d": 26, "In 5p": 20, "In 5s": 2, "the rest": 11}, "states_at_the_fermi_level_per_eV_per_atom_of_its_element": {"Sc 3d": 0.67, "Rh 4d": 0.41, "In 5s": 0.048, "In 5p": 0.62}}, "structure": {"cell": {"a": 4.394, "b": 5.708, "c": 7.427}, "sites": [["Sc", "4i", 0, 0, 0.296], ["Rh", "4g", 0, 0.272, 0], ["In", "2b", 0, 0.5, 0.5]], "relaxed_in": "r²SCAN", "starting_structure": "a guess, made by putting other elements into a known structure and scaling its cell"}, "ground_state": {"method": "r²SCAN", "program": "our DFT code", "energy_above_hull_meV_per_atom": 113, "magnetic_order": "none"}, "notes_on_the_results": {"notes": ["Within 1.5 eV of the Fermi level the density of states, per eV and atom and averaged over about 0.1 eV, is highest (0.95) at +1.05 eV. Within 1.5 eV of the Fermi level it is lowest (0.52) at −0.80 eV."]}, "run_times": {"this_property": ["Our DFT code, r²SCAN single point with density of states (5 atoms, 10×10×10 k-mesh, 19×19×19 k-mesh for the density of states): 24 s on 16 vCPUs (AMD EPYC)."]}}